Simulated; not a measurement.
{"film": "amorphous In–Ga–Zn oxide (In:Ga:Zn = 10:1:1)", "defect": "an added O₂ molecule", "series": "O₂ molecules in amorphous In–Ga–Zn oxide (In:Ga:Zn = 10:1:1), from site to site", "method": "Plane-wave PAW DFT in our DFT code, at the one k-point (¼, ¼, ¼) and at the film's own fixed lattice. r²SCAN found the structures, with the middle of a smooth cutoff at 330 eV in the searches and then at 540 eV. HSE06, DD-PBE0 and HISS are single points at those structures, at 510 eV. DD-PBE0 has 1/ε∞ = 0.25 of exact exchange, by the film's calculated ε∞, and HISS is a double range-separated hybrid. An even number of electrons was relaxed without spin, and then tested for a lower magnetic state in r²SCAN, but not in the hybrids. \"HSE06, relaxed\" is no single point, but has each structure converged again in HSE06. At each charge DFT relaxed starting structures about the site. Where a first round of those gave a form of the wanted sort, with an even number of electrons, a learned potential proposed more. The lowest form of that sort was taken, which needn't be the lowest in the cell. Where hops were searched, it then settled, step by step, into any lower minimum that it reaches with its charge kept, either over less than 0.2 eV or, if that minimum is no hop away, by a way no higher than its lowest hop. The film wasn't annealed about it. The two added O stay bonded: as a molecule at 0, a superoxide at −1 and a peroxide at −2. Unlike other even forms, the molecule was relaxed with spin, as a triplet, and has to keep at least 1.4 of its spin of 2 on its own atoms. Two separate added O may lie lower, and so may the charge −4, as two oxide ions. The first starts lay within about 3.5 Å of the chosen O, and were followed wherever they relaxed to. No dispersion correction was added, which would lower a molecule's energy in the film. Its turning and rattling are treated as harmonic vibrations, which is crude in a wide void. A hop moves the defect by over 1.5 Å, or changes which anions are bonded to each other. It keeps its charge all the way, and in r²SCAN has a barrier back of at least 0.15 eV. Ways on which the charge leaves for a band weren't aimed at, and don't count. A hop may only cross the void that it's in, and leaving that can take several times as much, so the lowest doesn't show how mobile it is. It starts beside its cell's widest void, so the barriers to leaving that are probably higher than those between narrower places. Only the triplet's moves to other voids were aimed at, and at most sites only to those in which the molecule has at least 1.6 of its spin. That shuts out narrow voids, and any where it shares its spin with the film's O. A way counts if it keeps 1.4 at every minimum, though it may have less at a saddle. Splitting, or bonding to the film's O as a singlet, may be easier. A hop's barrier is r²SCAN's highest saddle over the start, with no zero-point energy or correction for images. Where it has several, those within 0.1 eV of that one were tested too, and some lower ones, as where its prefactor is large. Its rate adds the waiting time over any of them that lengthens the wait by a quarter or more in some method. An untested one may still be the slowest. A rate is along that one way, and counts no time in any minimum but the start. A hop's end may fall further. A single hop may be undone, so these aren't the activation energies of diffusion. Climbing-image nudged elastic bands (NEBs) ran towards the likeliest neighbouring minima. A saddle was sought at each hump, and any that converged was relaxed down both sides, until saddles, or NEBs with no hump, joined the two ends, or a few rounds had run. The lowest hops found are given, with each sort of end in turn. Rates are from harmonic transition-state theory with quantum modes and no thermal expansion, times Skodje and Truhlar's tunnelling factor for a parabolic barrier. A prefactor is one saddle's rate divided by exp(−barrier/kT), so it includes the zero-point energy, which the barrier leaves out. Every method's rate has r²SCAN's prefactor, in which any other mode within 15 cm⁻¹ of zero counts as 15. The modes are the whole cell's, at the lower cutoff. Structures and charges are r²SCAN's. A way that was still unjoined after a few rounds of NEBs was dropped, unless those put it under every joined hop, in which case more were run. In, Ga and Zn count as bonded to O, F or N within 2.65, 2.35 and 2.5 Å, and to Cl within 0.35 more. Two anions are bonded within 2.1 Å, or 2.3 with Cl. A metal's count of O leaves out an added O₂. Its bond to O is broken or made if it passes that length by 0.15 Å on both sides.", "film's_making": "The film is modelled by 7 cubic, periodic and stoichiometric cells of 177 atoms, with no surface and no hydrogen of their own. A learned potential cooled each from a melt, at 30 K/ps from 1,900 to 700 K, at no pressure. Most compositions were cooled more slowly, but those like this one then tend to crystallise. 1 more of this film's cells was dropped for beginning to crystallise. r²SCAN relaxed the cells to zero pressure, though a cube keeps a shear stress of about 1 GPa, and aged them: it put a vacancy (neutral, and +2) or a proton at each O, or a hydride beside each metal atom, relaxed, undid that and relaxed again, and kept any form that was over 0.04 eV lower with no O–O or metal–metal bond. A wider search can still find lower ones. A sputtered or ALD film isn't made so, and its structure may differ.", "known_errors": "At 14 sites of seven such defects in two compositions, r²SCAN's search was repeated with about twice the starts and paths. Two, of F and Cl in an O's place, found lower starts and hadn't ended. Of the others' 14 lowest barriers, eight stayed within 0.05 eV, and six fell, by 3 to 23%, so a lower hop is often missed. Converged again in cells four times as large, in r²SCAN at the lower cutoff, 13 barriers moved by 0.06 eV (root mean square; 4% of their mean), and one of them by about 20%. Another, which moves 26 atoms, didn't converge there. At the same structures, 94 r²SCAN barriers, none of them O₂'s, differed in VASP by 0.05 eV (root mean square; 4% of their mean), and the oxide ion's by 9%. Against the RPA at the same structures, 131 barriers of F, Cl, N₂ and the oxide ion differed by 8% in r²SCAN, 4% in HSE06, 5% in DD-PBE0 and 14% in HISS (root mean squares, over their mean of 1.3 eV). These defects' prefactors weren't tested, and nor was the harmonic approximation.", "lab_check": "We know of no measured barrier or rate that is surely this defect's, so these values are unchecked.", "cell": {"atoms": "In60 Ga6 Zn6 O105", "side_Å": 13.31, "film's_density_g/cm³": 6.57}, "site": "cell 6, site 116, an O that was chosen beside its cell's widest void", "charges": [{"charge": "0", "start": {"it_is": "a triplet O₂ molecule", "bonds": ["O–O at 1.207 Å"], "its_anions": [{"atom": "O", "its_metals_(and_how_many_O_each_has)": "Zn at 2.49 Å (4 O)", "Bader_charge_e": -0.07, "spin": 0.88}, {"atom": "O", "its_metals_(and_how_many_O_each_has)": "none", "Bader_charge_e": -0.06, "spin": 0.93}]}, "other_charges'_lowest_forms,_with_electrons_at_the_conduction_edge": {"−1": {"away_Å": 4.4, "over_this_start,_with_that_move_but_no_barrier_eV": {"r²SCAN": -0.15, "HSE06": -0.19, "DD-PBE0": -0.48, "HISS": -0.7, "HSE06, relaxed": -0.22}}, "−2": {"away_Å": 4.3, "over_this_start,_with_that_move_but_no_barrier_eV": {"r²SCAN": -0.77, "HSE06": -1.06, "DD-PBE0": -1.67, "HISS": -2.12, "HSE06, relaxed": -1.12}}}, "search": "12 relaxations at neighbouring places, 1 NEBs and 0 saddles, some of which may be the same", "hops": "None with a converged saddle, and its charge and spin kept all the way, was found within about 3.5 eV, which doesn't show that there is none.", "notes": ["In r²SCAN, HSE06, DD-PBE0, HISS and relaxed HSE06, another charge's lowest form lies under this one, so it may sooner change its charge in a film that has free electrons. Doing so in place may take more."]}], "note_on_the_runs": "A run of rough relaxations has up to four, with the time of all and the steps of the longest.", "run_times": ["rough r²SCAN relaxations of a search, in our DFT code, 3 runs (179 atoms): 997 to 2,354 s each on 8 vCPUs (AMD EPYC, AMD EPYC 9755).", "rough r²SCAN bands, with their saddles and descents, in our DFT code (179 atoms): 3,793 s on 8 vCPUs (Intel Xeon)."]}